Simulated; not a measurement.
{"formula": "Zr4TaGa3", "space_group": "I4/mcm", "property": "orbital make-up of the electronic states", "method": {"name": "r²SCAN, with Löwdin's projections of the states", "program": "our DFT code", "known_error": "In our tests on 61 crystals, our DFT code and VASP agreed within 0.05 eV on a centre and 1 point on a share nine times in ten, but another choice of orbitals often changes a share by 10 to 60% of itself, and typically moves a centre by 0.1 eV, or by 0.3 for an early metal's d and 0.7 for a metal's p."}, "notes": ["Our DFT code projects the states on free atoms' orbitals, made orthogonal by Löwdin's method, and our own script averages over energy, so counts and shares are approximate.", "A shell's centre is the mean energy of the middle 80% of its filled states, over all its element's atoms, and its marks are the means around their 10% and 90% points. Its count includes its share of the bonds, so a formally empty shell has one too.", "Energies are from the Fermi level, and states are counted down to −17 eV. A shell may have gaps between its marks, so its centre is a mean and needn't be a level. Weight in a distant band can pull a mark far out, and the centre too.", "Densities of states are of both spins, and are converged to about 5%, except beside narrow peaks and in dips. Those at the Fermi level are averaged over about 0.1 eV, so beside a steep edge they take in its tail.", "The rest of the states lies in shells that aren't named, such as most elements' outer s, or in no orbital, as between the atoms. Most metals' empty p shells aren't projected on, so their neighbours' counts and shares take in part of that weight.", "These states are calculated without spin–orbit coupling, which would split Ta 5d."], "caution": "The crystal's structure or ground state is in some doubt; see the notes after the results.", "structure": {"cell": {"a": 10.733, "c": 5.362}, "sites": [["Zr", "16k", 0.0812, 0.2218, 0], ["Ta", "4b", 0, 0.5, 0.25], ["Ga", "4a", 0, 0, 0.25], ["Ga", "8h", 0.1576, 0.6576, 0]], "relaxed_in": "r²SCAN", "starting_structure": "a guess, made by putting other elements into another crystal's structure, and relaxing or resizing it with learned potentials"}, "values": {"filled_shells": {"Zr 4d": {"electrons_per_atom": 3.0, "centre_eV": -1.52, "lower_mark_eV": -4.8, "upper_mark_eV": -0.3}, "Ta 5d": {"electrons_per_atom": 4.0, "centre_eV": -1.78, "lower_mark_eV": -4.4, "upper_mark_eV": -0.4}, "Ga 4s": {"electrons_per_atom": 1.1, "centre_eV": -6.6, "lower_mark_eV": -8.0, "upper_mark_eV": -3.4}, "Ga 4p": {"electrons_per_atom": 2.5, "centre_eV": -2.16, "lower_mark_eV": -4.8, "upper_mark_eV": -0.8}}, "states_at_the_fermi_level_per_eV_per_atom": 0.65, "mean_states_per_eV_per_atom_in_ranges_from_the_fermi_level": {"−1.5 to 0 eV": 0.99, "−0.3 to 0 eV": 0.78, "0 to 0.3 eV": 0.6, "0 to 1.5 eV": 0.6}, "shares_at_the_fermi_level_percent": {"Zr 4d": 69, "Ta 5d": 14, "Ga 4p": 11, "Ga 4s": 1, "the rest": 6}, "states_at_the_fermi_level_per_eV_per_atom_of_its_element": {"Zr 4d": 0.9, "Ta 5d": 0.71, "Ga 4s": 0.012, "Ga 4p": 0.2}}, "ground_state": {"method": "r²SCAN", "program": "our DFT code", "energy_above_hull_meV_per_atom": 8, "magnetic_order": "antiferromagnetic", "kind_of_order_is_decided_in_this_method": false}, "notes_on_the_results": {"notes": ["Within 1.5 eV of the Fermi level the density of states, per eV and atom and averaged over about 0.1 eV, is highest (1.43) at −1.45 eV. It stays above half of that from −2.12 to −0.12 eV, which reaches beyond those 1.5 eV. Within 1.5 eV of the Fermi level it is lowest (0.45) at +1.40 eV.", "The remaining notes are on the crystal's structure and ground state.", "The magnetic order is undecided, since the lowest states are too close to rank with confidence. DFT often gives a metal weak moments that the real one lacks, so this one's may not be real."]}, "run_times": {"this_property": ["Our DFT code, r²SCAN single point with density of states (32 atoms, 112 k-points, 432-point k-mesh for the density of states, spin-polarised): 3.3 min on 16 vCPUs (AMD EPYC)."]}}